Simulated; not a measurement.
{"material": "C2/c Ta₂O₅(100) on I-42d CaGeN₂(100)", "family": "junctions of semiconductors and insulators", "design": {"substrate": "CaGeN2", "film": "Ta2O5", "fit": 1}, "method": "One abrupt interface between two stoichiometric slabs in vacuum, at 0 K, with the film strained to the substrate. Indices are on the axes of each space group's standard setting. Each crystal was relaxed beforehand in r²SCAN+rVV10 in VASP. The learned potential PET-MAD ranked its faces and endings, and with D3 chose the arrangement, and but for magnetic metals and some other magnets set the film's thinning and inner displacements and each slab's far face, which DFT holds as they are. r²SCAN+rVV10 in our DFT code (PAW, 480 eV, dipole correction) relaxed up to 6 Å on each side of the interface, and the same atoms of each slab alone, for up to three pairs of endings. The values are those of the pair with the highest work of separation less the cost of its two cuts, which is the potential's less what the bare slabs gain in DFT. Band edges are those of the unstrained bulk crystals in HSE06, plus any spin–orbit shift from r²SCAN in VASP, lined up by the atoms' potentials in each slab's middle, and followed to the interface along any field there.", "check_against_measurements": {"summary": "The valence offsets were compared with published measurements on 103 pairs, whatever face was measured, and the conduction offsets on 40, many of them derived from measured gaps. They were 0.91 and 0.93 eV off (root mean square). Half of the valence offsets were within 0.38 eV, but 19 missed by over 1 eV, and the worst by 3.9 eV. Sorted afterwards, those with a face that is said to be made neutral by a partly filled plane, or with a warning of a field, did no better than predicting no change, and those with a gap of over 6 eV were about 1.2 eV off. The work and the dipole are unchecked. About a fifth of the library was added after this comparison: most of its magnets, ordered alloys and semimetals, every crystal of over 24 atoms, and those with Pr, Nd or a noble gas.", "properties": {"valence offset": {"bar": "missed, with a mean error in a change of 0.92 eV, against a bar of 0.35 and 1.76 for predicting no change", "least_change_taken_as_resolved": "0.95 eV"}, "conduction offset": {"bar": "missed, with a mean error in a change of 0.70 eV, against a bar of 0.35 and 1.42 for predicting no change", "least_change_taken_as_resolved": "0.95 eV"}}}, "known_limit": "Our DFT code often warns that a k-mesh, which is shifted off Γ, lacks the crystal's symmetry. For 107 bulk crystals with that warning, the HSE06 gaps were within 0.1 eV of VASP's. Its effect on the slabs is untested.", "warnings": ["This is the B form of Ta₂O₅, which is made under pressure, and not the form of usual films.", "Nothing tests how far the two crystals would react in time, or whether this interface could be grown. Other faces, endings or oxygen contents can give very different values."], "caution": "Some of these results are doubtful; see the notes after them.", "substrate": {"formula": "CaGeN2", "space_group": "I-42d", "lattice_lengths_A": [5.435, 5.435, 7.067], "face": "(100)", "cells_in_the_ending": 1, "outer_planes_before_relaxing": "N, N at 0.4 Å, Ca₂Ge₂ at 1.4 Å, N at 2.3 Å (the cut goes through a plane of N₂, and leaves it partly filled, with N)", "on_the_relaxed_bare_face": "each element's outermost atom lies at a depth of 0.0 Å for N, 0.5 Å for Ca and 0.9 Å for Ge", "hse06_gap_eV": 4.01, "r2scan_rvv10_gap_without_spin_orbit_coupling_eV": 3.28, "spin_orbit_coupling_included": true, "bare_ionisation_energy_eV": 6.21, "bare_electron_affinity_eV": 2.2}, "film": {"formula": "Ta2O5", "space_group": "C2/c", "lattice_lengths_A": [12.798, 4.838, 5.511], "face": "(100)", "cells_in_the_ending": 1, "outer_planes_before_relaxing": "O₂, Ta₂ at 0.8 Å, O₂ at 1.2 Å, O₂ at 2.5 Å", "on_the_relaxed_bare_face": "each element's outermost atom lies at a depth of 0.0 Å for O and 0.9 Å for Ta", "note": "The lattice lengths are the unstrained crystal's, and the bare levels the strained film's.", "hse06_gap_eV": 4.69, "r2scan_rvv10_gap_without_spin_orbit_coupling_eV": 3.68, "spin_orbit_coupling_included": true, "bare_ionisation_energy_eV": 8.91, "bare_electron_affinity_eV": 4.22}, "fit": "3 cells of Ta₂O₅(100) on 2 of CaGeN₂(100), with [001] along [010], in 76.8 Å² and 238 atoms; the film is strained by −1.4% and −2.6% in the plane and +1.4% along its normal", "values": {"valence_offset_eV": -1.61, "conduction_offset_eV": -0.94, "work_of_separation_J_per_m2": 2.55, "shortest_distance_across_A": 1.82, "interface_dipole_eV": 1.09, "alignment": "staggered (type II), with the lower conduction edge in Ta₂O₅ and the higher valence edge in CaGeN₂"}, "standard_errors": {}, "definitions": {"valence_offset_eV": "The film's valence edge less the substrate's.", "conduction_offset_eV": "The film's conduction edge less the substrate's.", "work_of_separation_J_per_m2": "The energy to part the interface into two relaxed slabs, with the film still strained.", "shortest_distance_across_A": "The shortest distance between an atom of the substrate and one of the film.", "interface_dipole_eV": "How far joining raises the film's levels against the substrate's, from where a common vacuum level puts them."}, "search": ["the learned potential PET-MAD, with D3's dispersion, relaxed 64 placings of 2 pairs of endings, and has a work of separation of 2.50 J/m² for this one", "CaGeN₂ ends, before relaxing and in one cell of its face, in N, N at 0.4 Å, Ca₂Ge₂ at 1.4 Å, N at 2.3 Å (the cut goes through a plane of N₂, and leaves it partly filled, with N)", "Ta₂O₅ ends, before relaxing and in one cell of its face, in O₂, Ta₂ at 0.8 Å, O₂ at 1.2 Å, O₂ at 2.5 Å"], "other_endings": ["in the same DFT with CaGeN₂ ending in N, N at 0.4 Å, Ca₂Ge₂ at 1.8 Å, N at 2.7 Å (the cut goes through a plane of N₂, and leaves it partly filled, with N), which ranks 0.81 J/m² behind: valence offset −1.75 eV, conduction offset −1.07 eV, dipole +1.84 eV and work of separation 1.86 J/m², with a bare ionisation energy of 5.32 eV for CaGeN₂ and O–N nearest across (its joined cell's furthest atom, of N, moved 2.14 Å; less sure, for states deep in a bare slab's gap, a rearranged joined cell, a rearranged bare slab and the start of a reaction or of mixing)"], "bonding": "shortest distance across 1.82 Å (O–Ge, the film's atom first); contacts within 1.17 times their covalent radii and 0.7 Å of both atoms' shortest: O–Ge 2.6 per nm² at 1.82–1.88 Å, Ta–N 5.2 per nm² at 1.96–2.12 Å, O–Ca 9.1 per nm² at 2.29–2.58 Å", "structure": {"cell_A": [[5.435, 0.0, 0.0], [0.0, 14.134, 0.0], [0.0, 0.0, 50.4]], "symbols": "N N Ca Ca Ge Ge N N N N Ca Ca Ge Ge N N N N Ca Ca Ge Ge N N N N Ca Ca Ge Ge N N N N Ca Ca Ge Ge N N N N Ca Ca Ge Ge N N N N Ca Ca Ge Ge N N N N Ca Ca Ge Ge N N N N Ca Ca Ge Ge N N N N Ca Ca Ge Ge N N N N Ca Ca Ge Ge N N N N Ca Ca Ge Ge N N N N Ca Ca Ge Ge N N N N Ca Ca Ge Ge N N O O Ta Ta O O O O O O Ta Ta O O O O Ta Ta O O O O O O Ta Ta O O O O Ta Ta O O O O O O Ta Ta O O O O Ta Ta O O O O O O Ta Ta O O O O Ta Ta O O O O O O Ta Ta O O O O Ta Ta O O O O O O Ta Ta O O O O Ta Ta O O O O O O Ta Ta O O O O Ta Ta O O O O O O Ta Ta O O O O Ta Ta O O O O O O Ta Ta O O", "substrate_atoms": 112, "positions_from_the_learned_potential_A": [[3.27, 0.06, 6.61], [1.67, 2.83, 6.63], [5.42, 0.14, 7.41], [2.94, 5.05, 7.35], [0.42, 3.28, 7.79], [2.79, 1.56, 7.45], [4.25, 2.61, 8.27], [0.99, 4.64, 8.83], [1.84, 1.24, 9.06], [4.08, 6.22, 9.31], [2.7, 3.45, 10.18], [5.4, 1.64, 10.35], [2.69, 0.03, 10.23], [5.4, 5.35, 10.26], [1.32, 6.24, 11.17], [3.62, 0.81, 11.66], [4.5, 4.35, 11.56], [1.36, 2.65, 12.04], [0.0, 0.0, 12.96], [2.72, 5.3, 12.96], [0.0, 3.53, 12.96], [2.72, 1.77, 12.96], [4.08, 2.65, 13.89], [0.93, 4.42, 14.32], [1.79, 0.88, 14.32], [4.08, 6.18, 14.75], [2.72, 3.53, 15.68], [0.0, 1.77, 15.68], [2.72, 0.0, 15.68], [0.0, 5.3, 15.68], [1.36, 6.18, 16.61], [3.65, 0.88, 17.04], [4.51, 4.42, 17.04], [1.36, 2.65, 17.47], [0.0, 0.0, 18.4], [2.72, 5.3, 18.4], [0.0, 3.53, 18.4], [2.72, 1.77, 18.4], [4.08, 2.65, 19.33], [0.92, 4.4, 19.75], [1.81, 0.84, 19.72], [4.04, 6.17, 20.14], [2.77, 3.59, 21.06], [0.08, 1.85, 21.07], [2.73, 14.12, 21.12], [0.01, 5.38, 21.06], [1.34, 6.22, 22.03], [3.7, 1.06, 22.3], [4.5, 4.49, 22.38], [1.45, 2.86, 22.95], [5.43, 0.21, 23.94], [2.61, 5.0, 23.86], [5.41, 3.64, 23.7], [2.81, 1.81, 23.71], [4.15, 2.72, 24.63], [2.15, 0.59, 24.85], [3.27, 7.13, 6.61], [1.67, 9.9, 6.63], [5.42, 7.21, 7.41], [2.94, 12.11, 7.35], [0.42, 10.35, 7.79], [2.79, 8.63, 7.45], [4.25, 9.68, 8.27], [0.99, 11.71, 8.83], [1.84, 8.3, 9.06], [4.08, 13.29, 9.31], [2.7, 10.51, 10.18], [5.4, 8.71, 10.35], [2.69, 7.1, 10.23], [5.4, 12.41, 10.26], [1.32, 13.31, 11.17], [3.62, 7.87, 11.66], [4.5, 11.42, 11.56], [1.36, 9.72, 12.04], [0.0, 7.07, 12.96], [2.72, 12.37, 12.96], [0.0, 10.6, 12.96], [2.72, 8.83, 12.96], [4.08, 9.72, 13.89], [0.93, 11.48, 14.32], [1.79, 7.95, 14.32], [4.08, 13.25, 14.75], [2.72, 10.6, 15.68], [0.0, 8.83, 15.68], [2.72, 7.07, 15.68], [0.0, 12.37, 15.68], [1.36, 13.25, 16.61], [3.65, 7.95, 17.04], [4.51, 11.48, 17.04], [1.36, 9.72, 17.47], [0.0, 7.07, 18.4], [2.72, 12.37, 18.4], [0.0, 10.6, 18.4], [2.72, 8.83, 18.4], [4.08, 9.72, 19.33], [0.94, 11.47, 19.77], [1.77, 7.95, 19.73], [4.09, 13.18, 20.23], [2.73, 10.55, 21.17], [0.03, 8.97, 21.17], [2.71, 7.09, 21.09], [0.04, 12.33, 21.16], [1.37, 13.28, 22.11], [3.62, 8.15, 22.29], [4.54, 11.23, 22.36], [1.57, 10.02, 23.33], [5.4, 6.94, 24.04], [2.56, 12.34, 24.11], [5.33, 10.58, 23.91], [2.8, 8.67, 23.87], [4.35, 9.24, 24.81], [2.25, 7.15, 24.77], [5.42, 0.14, 43.79], [2.7, 4.43, 43.79], [3.9, 0.96, 42.93], [1.18, 3.61, 42.92], [2.31, 2.07, 42.88], [5.02, 2.51, 42.88], [1.31, 4.21, 41.13], [4.03, 0.36, 41.14], [3.22, 2.59, 39.81], [0.5, 1.97, 39.8], [1.66, 3.5, 39.41], [4.37, 1.07, 39.41], [5.34, 4.28, 38.55], [2.63, 0.28, 38.55], [1.59, 2.64, 37.46], [4.3, 1.93, 37.46], [5.26, 3.44, 36.61], [2.56, 1.15, 36.6], [3.71, 4.33, 36.21], [0.99, 0.24, 36.22], [2.91, 1.84, 34.86], [0.16, 2.72, 34.87], [4.79, 0.24, 33.51], [2.06, 4.33, 33.51], [3.23, 1.13, 33.11], [0.5, 3.41, 33.12], [1.47, 1.93, 32.27], [4.19, 2.64, 32.26], [3.11, 0.24, 31.16], [0.44, 4.26, 31.08], [1.39, 1.08, 30.27], [4.14, 3.51, 30.24], [5.23, 1.94, 29.89], [2.54, 2.6, 29.87], [4.46, 4.11, 28.45], [1.64, 0.38, 28.51], [0.75, 2.68, 26.7], [3.32, 2.07, 27.07], [4.43, 3.48, 26.6], [1.71, 1.07, 26.71], [3.23, 4.96, 26.12], [5.34, 0.25, 26.23], [5.42, 4.86, 43.79], [2.7, 9.14, 43.79], [3.9, 5.67, 42.93], [1.18, 8.32, 42.92], [2.31, 6.78, 42.88], [5.02, 7.22, 42.88], [1.31, 8.92, 41.13], [4.03, 5.07, 41.14], [3.22, 7.31, 39.81], [0.5, 6.69, 39.8], [1.66, 8.21, 39.41], [4.37, 5.79, 39.41], [5.34, 9.0, 38.55], [2.63, 4.99, 38.55], [1.59, 7.35, 37.46], [4.3, 6.65, 37.46], [5.26, 8.15, 36.61], [2.56, 5.87, 36.6], [3.71, 9.04, 36.21], [0.99, 4.95, 36.22], [2.91, 6.55, 34.86], [0.16, 7.44, 34.87], [4.79, 4.95, 33.51], [2.06, 9.04, 33.51], [3.23, 5.84, 33.11], [0.5, 8.12, 33.12], [1.47, 6.64, 32.27], [4.19, 7.35, 32.26], [3.14, 4.98, 31.1], [0.43, 8.96, 31.23], [1.42, 5.77, 30.18], [4.13, 8.18, 30.36], [5.24, 6.65, 29.95], [2.54, 7.35, 29.96], [4.85, 8.96, 28.76], [1.68, 5.49, 28.34], [0.31, 7.24, 26.61], [3.18, 7.88, 27.14], [4.83, 8.88, 26.85], [2.12, 6.48, 26.6], [1.19, 9.92, 26.27], [0.45, 4.83, 25.02], [5.42, 9.57, 43.79], [2.7, 13.85, 43.79], [3.9, 10.38, 42.93], [1.18, 13.03, 42.92], [2.31, 11.49, 42.88], [5.02, 11.93, 42.88], [1.31, 13.63, 41.13], [4.03, 9.78, 41.14], [3.22, 12.02, 39.81], [0.5, 11.4, 39.8], [1.66, 12.92, 39.41], [4.37, 10.5, 39.41], [5.34, 13.71, 38.55], [2.63, 9.7, 38.55], [1.59, 12.06, 37.46], [4.3, 11.36, 37.46], [5.26, 12.87, 36.61], [2.56, 10.58, 36.6], [3.71, 13.75, 36.21], [0.99, 9.66, 36.22], [2.91, 11.26, 34.86], [0.16, 12.15, 34.87], [4.79, 9.66, 33.51], [2.06, 13.75, 33.51], [3.23, 10.55, 33.11], [0.5, 12.84, 33.12], [1.47, 11.35, 32.27], [4.19, 12.06, 32.26], [3.18, 9.72, 31.23], [0.42, 13.69, 31.14], [1.36, 10.46, 30.48], [4.1, 12.9, 30.33], [5.24, 11.35, 30.01], [2.59, 11.91, 29.73], [4.29, 13.58, 28.58], [1.94, 9.65, 28.84], [0.68, 12.09, 27.75], [4.03, 10.77, 27.13], [4.62, 12.77, 26.86], [2.12, 10.93, 27.48], [2.68, 12.72, 26.48], [5.15, 12.18, 24.88]], "relaxed_positions_A": [[3.27, 0.06, 6.61], [1.67, 2.83, 6.63], [5.42, 0.14, 7.41], [2.94, 5.05, 7.35], [0.42, 3.28, 7.79], [2.79, 1.56, 7.45], [4.25, 2.61, 8.27], [0.99, 4.64, 8.83], [1.84, 1.24, 9.06], [4.08, 6.22, 9.31], [2.7, 3.45, 10.18], [5.4, 1.64, 10.35], [2.69, 0.03, 10.23], [5.4, 5.35, 10.26], [1.32, 6.24, 11.17], [3.62, 0.81, 11.66], [4.5, 4.35, 11.56], [1.36, 2.65, 12.04], [0.0, 0.0, 12.96], [2.72, 5.3, 12.96], [0.0, 3.53, 12.96], [2.72, 1.77, 12.96], [4.08, 2.65, 13.89], [0.93, 4.42, 14.32], [1.79, 0.88, 14.32], [4.08, 6.18, 14.75], [2.72, 3.53, 15.68], [0.0, 1.77, 15.68], [2.72, 0.0, 15.68], [0.0, 5.3, 15.68], [1.36, 6.18, 16.61], [3.65, 0.88, 17.04], [4.51, 4.42, 17.04], [1.36, 2.65, 17.47], [0.0, 0.0, 18.4], [2.72, 5.3, 18.4], [0.0, 3.53, 18.4], [2.72, 1.77, 18.4], [4.08, 2.65, 19.33], [0.92, 4.42, 19.75], [1.8, 0.85, 19.74], [4.04, 6.19, 20.15], [2.75, 3.57, 21.04], [0.06, 1.82, 21.06], [2.73, 14.12, 21.12], [-0.0, 5.38, 21.06], [1.33, 6.22, 22.04], [3.7, 1.04, 22.33], [4.46, 4.48, 22.37], [1.43, 2.81, 22.95], [5.47, 0.23, 23.95], [2.59, 4.97, 23.88], [5.39, 3.64, 23.67], [2.8, 1.8, 23.73], [4.12, 2.75, 24.63], [2.21, 0.56, 24.89], [3.27, 7.13, 6.61], [1.67, 9.9, 6.63], [5.42, 7.21, 7.41], [2.94, 12.11, 7.35], [0.42, 10.35, 7.79], [2.79, 8.63, 7.45], [4.25, 9.68, 8.27], [0.99, 11.71, 8.83], [1.84, 8.3, 9.06], [4.08, 13.29, 9.31], [2.7, 10.51, 10.18], [5.4, 8.71, 10.35], [2.69, 7.1, 10.23], [5.4, 12.41, 10.26], [1.32, 13.31, 11.17], [3.62, 7.87, 11.66], [4.5, 11.42, 11.56], [1.36, 9.72, 12.04], [0.0, 7.07, 12.96], [2.72, 12.37, 12.96], [0.0, 10.6, 12.96], [2.72, 8.83, 12.96], [4.08, 9.72, 13.89], [0.93, 11.48, 14.32], [1.79, 7.95, 14.32], [4.08, 13.25, 14.75], [2.72, 10.6, 15.68], [0.0, 8.83, 15.68], [2.72, 7.07, 15.68], [0.0, 12.37, 15.68], [1.36, 13.25, 16.61], [3.65, 7.95, 17.04], [4.51, 11.48, 17.04], [1.36, 9.72, 17.47], [0.0, 7.07, 18.4], [2.72, 12.37, 18.4], [0.0, 10.6, 18.4], [2.72, 8.83, 18.4], [4.08, 9.72, 19.33], [0.94, 11.45, 19.8], [1.76, 7.96, 19.75], [4.08, 13.2, 20.23], [2.74, 10.52, 21.17], [0.02, 8.96, 21.14], [2.7, 7.09, 21.1], [0.02, 12.34, 21.17], [1.35, 13.29, 22.12], [3.62, 8.16, 22.29], [4.52, 11.26, 22.41], [1.57, 10.01, 23.33], [5.4, 6.94, 24.03], [2.6, 12.35, 24.04], [5.34, 10.56, 23.9], [2.79, 8.67, 23.86], [4.35, 9.24, 24.81], [2.26, 7.14, 24.73], [5.43, 0.16, 43.78], [2.71, 4.45, 43.79], [3.9, 0.98, 42.92], [1.18, 3.63, 42.92], [2.31, 2.08, 42.87], [5.03, 2.52, 42.87], [1.32, 4.23, 41.13], [4.04, 0.38, 41.13], [3.22, 2.61, 39.81], [0.51, 1.99, 39.8], [1.66, 3.51, 39.4], [4.38, 1.09, 39.41], [5.35, 4.3, 38.55], [2.63, 0.3, 38.55], [1.6, 2.66, 37.46], [4.31, 1.95, 37.46], [5.27, 3.46, 36.6], [2.57, 1.17, 36.6], [3.71, 4.35, 36.2], [1.0, 0.26, 36.21], [2.92, 1.86, 34.86], [0.16, 2.74, 34.86], [4.79, 0.26, 33.51], [2.07, 4.35, 33.5], [3.23, 1.14, 33.11], [0.5, 3.43, 33.12], [1.47, 1.95, 32.26], [4.2, 2.66, 32.26], [3.14, 0.26, 31.16], [0.46, 4.28, 31.09], [1.42, 1.09, 30.27], [4.17, 3.54, 30.22], [5.27, 1.96, 29.9], [2.58, 2.62, 29.89], [4.49, 4.14, 28.45], [1.68, 0.4, 28.53], [0.78, 2.71, 26.68], [3.35, 2.13, 27.07], [4.46, 3.53, 26.58], [1.74, 1.1, 26.72], [3.23, 4.99, 26.13], [5.38, 0.26, 26.23], [5.43, 4.87, 43.78], [2.71, 9.16, 43.79], [3.9, 5.69, 42.92], [1.18, 8.34, 42.92], [2.31, 6.8, 42.87], [5.03, 7.24, 42.87], [1.32, 8.94, 41.13], [4.04, 5.09, 41.13], [3.22, 7.32, 39.81], [0.51, 6.7, 39.8], [1.66, 8.22, 39.4], [4.38, 5.8, 39.41], [5.35, 9.01, 38.55], [2.63, 5.01, 38.55], [1.6, 7.37, 37.46], [4.31, 6.66, 37.46], [5.27, 8.17, 36.6], [2.57, 5.88, 36.6], [3.71, 9.06, 36.2], [1.0, 4.97, 36.21], [2.92, 6.57, 34.86], [0.16, 7.45, 34.86], [4.79, 4.97, 33.51], [2.07, 9.06, 33.5], [3.23, 5.86, 33.11], [0.5, 8.14, 33.12], [1.47, 6.66, 32.26], [4.2, 7.37, 32.26], [3.17, 5.01, 31.1], [0.46, 8.98, 31.23], [1.45, 5.78, 30.18], [4.16, 8.2, 30.33], [5.26, 6.67, 29.95], [2.57, 7.37, 29.94], [4.84, 8.99, 28.73], [1.73, 5.49, 28.35], [0.3, 7.2, 26.58], [3.2, 7.91, 27.12], [4.88, 8.89, 26.82], [2.14, 6.53, 26.59], [1.16, 9.84, 26.3], [0.38, 4.8, 25.01], [5.43, 9.59, 43.78], [2.71, 13.87, 43.79], [3.9, 10.4, 42.92], [1.18, 13.05, 42.92], [2.31, 11.51, 42.87], [5.03, 11.95, 42.87], [1.32, 13.65, 41.13], [4.04, 9.8, 41.13], [3.22, 12.04, 39.81], [0.51, 11.42, 39.8], [1.66, 12.94, 39.4], [4.38, 10.52, 39.41], [5.35, 13.73, 38.55], [2.63, 9.72, 38.55], [1.6, 12.08, 37.46], [4.31, 11.37, 37.46], [5.27, 12.88, 36.6], [2.57, 10.6, 36.6], [3.71, 13.77, 36.2], [1.0, 9.68, 36.21], [2.92, 11.28, 34.86], [0.16, 12.17, 34.86], [4.79, 9.68, 33.51], [2.07, 13.77, 33.5], [3.23, 10.57, 33.11], [0.5, 12.85, 33.12], [1.47, 11.37, 32.26], [4.2, 12.08, 32.26], [3.2, 9.74, 31.22], [0.44, 13.71, 31.14], [1.39, 10.47, 30.46], [4.12, 12.92, 30.31], [5.28, 11.38, 30.02], [2.59, 11.94, 29.72], [4.32, 13.6, 28.58], [1.97, 9.67, 28.83], [0.71, 12.05, 27.73], [4.05, 10.75, 27.07], [4.67, 12.78, 26.85], [2.15, 10.92, 27.46], [2.77, 12.69, 26.46], [5.24, 12.14, 24.92]], "largest_force_eV_per_A": 0.035}, "notes_on_the_results": {"warnings": ["Alone, the slab of CaGeN₂ has states deep in its gap, as a face that isn't fully reconstructed does. Its bare levels, the dipole and the work may therefore be far from a real surface's, and so may the line-up where the crystals hardly bond.", "The joined cell has rearranged, moving an atom of O in Ta₂O₅ by 2.7 Å, and another search could end elsewhere.", "The crystals have begun to react or mix, and the values include that. These atoms have lost at least half of their shortest bonds to their own crystal, and are bonded to the other: 2 O of Ta₂O₅ (from Ta to Ge)."]}, "run_times": ["structure search with the learned potential PET-MAD and D3 (238 atoms): 1,009 s on 16 vCPUs (AMD EPYC).", "r²SCAN+rVV10 potentials and edges of a bulk crystal in our DFT code, 2 runs (8 to 14 atoms): 5 to 9 s each on 16 vCPUs (AMD EPYC, Intel Xeon).", "HSE06 band edges of a bulk crystal in our DFT code, 2 runs (8 to 14 atoms): 9 to 10 s each on 16 vCPUs (AMD EPYC, Intel Xeon).", "r²SCAN+rVV10 relaxation of a slab in our DFT code, 5 runs (112 to 238 atoms): 170 to 1,176 s each on 16 vCPUs (AMD EPYC, Intel Xeon).", "r²SCAN+rVV10 single point of a slab in our DFT code, 5 runs (112 to 238 atoms): 62 to 412 s each on 16 vCPUs (AMD EPYC, Intel Xeon)."]}